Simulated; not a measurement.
{"material": "P-6m2 MoC(10-10) on R-3m RbErO₂(0001)", "family": "metals on semiconductors and insulators", "design": {"substrate": "RbErO2", "film": "MoC", "fit": 1}, "method": "One abrupt interface between two stoichiometric slabs in vacuum, at 0 K, with the film strained to the substrate. Indices are on the axes of each space group's standard setting. Each crystal was relaxed beforehand in r²SCAN+rVV10 in VASP. The learned potential PET-MAD ranked its faces and endings, and with D3 chose the arrangement, and but for magnetic metals and some other magnets set the film's thinning and inner displacements and each slab's far face, which DFT holds as they are. r²SCAN+rVV10 in our DFT code (PAW, 480 eV, dipole correction) relaxed up to 6 Å on each side of the interface, and the same atoms of each slab alone, for up to three pairs of endings. The values are those of the pair with the highest work of separation less the cost of its two cuts, which is the potential's less what the bare slabs gain in DFT. Band edges are those of the unstrained bulk crystals in HSE06, plus any spin–orbit shift from r²SCAN in VASP, lined up by the atoms' potentials in each slab's middle, and followed to the interface along any field there.", "check_against_measurements": {"summary": "The barriers were compared with published measurements on 249 pairs, whatever face was measured and with a pair's two barriers related by its measured gap, and were 0.45 eV off for electrons and 0.53 for holes (root mean square), with the largest misses on wide gaps. Their differences between two substrates under one metal beat predicting none, though for electrons only narrowly without the gaps of over 5 eV, but those between two metals on one substrate didn't: they were 0.44 eV off against 0.38, though 70% of those measured at 0.2 eV or more had the right sign. The works were compared with those of 62 pairs, mostly from liquid drops on ceramics or glass and then raised by 28% (the median by which the solid metals' calculated surface energies exceed their liquids' measured surface tensions), and were 0.76 J/m² too high on average, most of all on nitrides, SiC and diamond, and their differences were worse than predicting none (1.04 against 0.54 J/m²). The dipole is unchecked. Where two metals' barriers were calculated to differ by 0.65 eV or more, the measured difference was typically a third of that, so a ranking of metals is the calculation's, and may not hold in real contacts. The 25 electron barriers that were calculated at 0.6 eV or less, with 1.5 eV or more for holes, were 0.5 eV too low on average. About a fifth of the library was added after this comparison: most of its magnets, ordered alloys and semimetals, every crystal of over 24 atoms, and those with Pr, Nd or a noble gas. Eleven electron barriers with those metals, seven of them Cr's, were then 0.77 eV off, or 0.43 without Cr on BN, which was 2.2 eV too low. Three more were stopped unfinished.", "properties": {"electron barrier": {"bar": "missed, with an error in a change of substrate of 0.63 eV, against a bar of 0.40 and 1.31 for predicting no change", "least_change_taken_as_resolved": "0.65 eV"}, "hole barrier": {"bar": "missed, with an error in a change of substrate of 0.80 eV, against a bar of 0.40 and 1.71 for predicting no change", "least_change_taken_as_resolved": "0.8 eV"}}, "failed": {"a barrier's change between two metals on one substrate": "an error of 0.44 eV, against a bar of 0.40 and 0.38 for predicting no change", "work of separation": "an error in a change of 1.04 J/m², against a bar of 0.45 and 0.54 for predicting no change"}}, "known_limit": "Against measurements of liquid metals on crystals with a gap, this method's works of separation did worse than predicting no change. They are those of ideal, clean faces, and can be many times the measured ones, above all on diamond, SiC and nitrides. Where our DFT code holds a lanthanide's 4f shell in the core, it uses pslibrary's PAW files with an added f projector. That projector was set by agreement with VASP, so a repeat in VASP isn't wholly independent.", "warnings": ["The 4f electrons of Er are held in the core, as for a trivalent atom, by pslibrary's PAW files with an added f projector that was set by agreement with VASP.", "Nothing tests how far the two crystals would react in time, or whether this interface could be grown. Other faces, endings or oxygen contents can give very different values."], "caution": "Some of these results are doubtful; see the notes after them.", "substrate": {"formula": "RbErO2", "space_group": "R-3m", "lattice_lengths_A": [3.425, 3.425, 19.4], "face": "(0001)", "cells_in_the_ending": 2, "outer_planes_before_relaxing": "Rb, O₂ at 2.1 Å", "on_the_relaxed_bare_face": "each element's outermost atom lies at a depth of 0.0 Å for Rb, 1.8 Å for O and 2.9 Å for Er", "hse06_gap_eV": 5.09, "r2scan_rvv10_gap_without_spin_orbit_coupling_eV": 4.09, "spin_orbit_coupling_included": true, "bare_ionisation_energy_eV": 2.19, "bare_electron_affinity_eV": -2.9}, "film": {"formula": "MoC", "space_group": "P-6m2", "lattice_lengths_A": [2.909, 2.909, 2.82], "face": "(10-10)", "cells_in_the_ending": 1, "outer_planes_before_relaxing": "C, Mo at 0.8 Å, C at 2.5 Å", "on_the_relaxed_bare_face": "each element's outermost atom lies at a depth of 0.0 Å for C and 0.6 Å for Mo", "note": "The lattice lengths are the unstrained crystal's, and the bare levels the strained film's.", "bare_work_function_eV": 5.44}, "fit": "10 cells of MoC(10-10) on 8 of RbErO₂(0001), with [1-210] along [1-100], in 81.3 Å² and 196 atoms; the film is strained by +2.0% and −2.8% in the plane and +0.2% along its normal", "values": {"electron_barrier_eV": 4.37, "hole_barrier_eV": 0.72, "work_of_separation_J_per_m2": 0.59, "shortest_distance_across_A": 3.35, "interface_dipole_eV": 3.97}, "standard_errors": {}, "definitions": {"electron_barrier_eV": "The substrate's conduction edge less the Fermi level.", "hole_barrier_eV": "The Fermi level less the substrate's valence edge.", "work_of_separation_J_per_m2": "The energy to part the interface into two relaxed slabs, with the film still strained.", "shortest_distance_across_A": "The shortest distance between an atom of the substrate and one of the film.", "interface_dipole_eV": "How far joining raises the film's levels against the substrate's, from where a common vacuum level puts them."}, "search": ["the learned potential PET-MAD, with D3's dispersion, relaxed 32 placings, and has a work of separation of 0.89 J/m² for this one", "RbErO₂(0001) is made neutral by a partly filled outer plane, and ends, before relaxing and in 2 cells of its face, in Rb, O₂ at 2.1 Å", "MoC ends, before relaxing and in one cell of its face, in C, Mo at 0.8 Å, C at 2.5 Å", "the potential has no spin, and was given Y in place of Er"], "other_endings": [], "bonding": "shortest distance across 3.35 Å (C–Rb, the film's atom first); contacts within 1.17 times their covalent radii and 0.7 Å of both atoms' shortest: C–Rb 7.4 per nm² at 3.35–3.44 Å, Mo–Rb 6.2 per nm² at 3.63–3.93 Å", "structure": {"cell_A": [[-5.137, -2.966, 0.0], [6.85, -11.864, 0.0], [0.0, 0.0, 46.08]], "symbols": "Rb O O Er Er O O Rb Rb O O Er Er O O Rb Rb O O Er Er O O Rb Rb O O Er Er O O Rb Rb O O Er Er O O Rb Rb O O Er Er O O Rb Rb O O Er Er O O Rb Rb O O Er Er O O Rb Rb O O Er Er O O Rb Rb O O Er Er O O Rb Rb O O Er Er O O Rb Rb O O Er Er O O Rb Mo C Mo C Mo C Mo C Mo C Mo C Mo C Mo C Mo C Mo C Mo C Mo C Mo C Mo C Mo C Mo C Mo C Mo C Mo C Mo C Mo C Mo C Mo C Mo C Mo C Mo C Mo C Mo C Mo C Mo C Mo C Mo C Mo C Mo C Mo C Mo C Mo C Mo C Mo C Mo C Mo C Mo C Mo C Mo C Mo C Mo C Mo C Mo C Mo C Mo C", "substrate_atoms": 96, "positions_from_the_learned_potential_A": [[1.58, -8.97, 6.73], [0.04, -9.86, 8.69], [3.36, -9.92, 8.58], [3.43, -7.9, 9.68], [1.7, -10.88, 9.83], [1.73, -8.88, 10.97], [5.1, -8.92, 10.92], [3.42, -9.89, 13.02], [0.0, -9.89, 13.02], [1.71, -10.88, 15.12], [3.42, -7.91, 15.12], [0.0, -11.86, 16.25], [1.71, -8.9, 16.25], [3.42, -9.89, 17.38], [0.0, -9.89, 17.38], [3.42, -7.91, 19.48], [1.71, -10.88, 19.48], [1.69, -8.91, 21.46], [0.02, -11.84, 21.51], [-0.02, -9.89, 22.78], [3.43, -9.88, 22.65], [3.38, -7.94, 23.76], [1.76, -10.85, 23.84], [1.79, -8.86, 25.81], [-0.13, -6.01, 6.73], [-1.67, -6.89, 8.69], [1.65, -6.96, 8.58], [1.72, -4.94, 9.68], [-0.01, -7.91, 9.83], [0.02, -5.92, 10.97], [3.39, -5.95, 10.92], [1.71, -6.92, 13.02], [-1.71, -6.92, 13.02], [-0.0, -7.91, 15.12], [1.71, -4.94, 15.12], [-1.71, -8.9, 16.25], [0.0, -5.93, 16.25], [1.71, -6.92, 17.38], [-1.71, -6.92, 17.38], [1.71, -4.94, 19.48], [0.0, -7.91, 19.48], [-0.02, -5.95, 21.46], [-1.69, -8.88, 21.51], [-1.73, -6.93, 22.78], [1.72, -6.92, 22.66], [1.66, -4.96, 23.76], [0.05, -7.88, 23.85], [0.08, -5.86, 25.81], [-1.84, -3.04, 6.73], [-3.38, -3.93, 8.69], [-0.07, -3.99, 8.58], [0.01, -1.97, 9.68], [-1.73, -4.95, 9.83], [-1.69, -2.95, 10.97], [1.67, -2.98, 10.92], [0.0, -3.95, 13.02], [-3.42, -3.95, 13.02], [-1.71, -4.94, 15.12], [-0.0, -1.98, 15.12], [-3.42, -5.93, 16.25], [-1.71, -2.97, 16.25], [0.0, -3.95, 17.38], [-3.42, -3.95, 17.38], [0.0, -1.98, 19.48], [-1.71, -4.94, 19.48], [-1.74, -2.98, 21.45], [-3.4, -5.91, 21.5], [-3.44, -3.96, 22.77], [0.0, -3.95, 22.65], [-0.05, -2.0, 23.75], [-1.67, -4.91, 23.83], [-1.63, -2.91, 25.78], [3.3, -11.94, 6.73], [1.75, -12.82, 8.69], [5.07, -12.89, 8.58], [5.14, -10.87, 9.68], [3.41, -13.85, 9.83], [3.45, -11.85, 10.97], [6.81, -11.88, 10.92], [5.14, -12.85, 13.02], [1.71, -12.85, 13.02], [3.42, -13.84, 15.12], [5.14, -10.88, 15.12], [1.71, -14.83, 16.25], [3.42, -11.86, 16.25], [5.14, -12.85, 17.38], [1.71, -12.85, 17.38], [5.14, -10.88, 19.48], [3.42, -13.84, 19.48], [3.4, -11.87, 21.46], [1.74, -14.81, 21.5], [1.7, -12.86, 22.78], [5.14, -12.85, 22.64], [5.09, -10.9, 23.75], [3.47, -13.81, 23.83], [3.52, -11.81, 25.79], [-2.88, -6.66, 39.35], [-0.92, -7.1, 38.63], [-1.6, -5.91, 36.91], [0.37, -6.36, 36.07], [-2.88, -6.65, 34.39], [-0.91, -7.1, 33.55], [-1.6, -5.92, 31.87], [0.37, -6.36, 31.08], [-0.31, -5.17, 29.36], [-0.9, -7.1, 28.8], [-0.32, -5.17, 39.35], [1.65, -5.62, 38.63], [0.97, -4.43, 36.91], [-2.2, -7.84, 36.07], [-0.31, -5.17, 34.39], [1.66, -5.62, 33.55], [0.98, -4.43, 31.87], [-2.19, -7.84, 31.06], [-2.88, -6.66, 29.34], [1.65, -5.63, 28.8], [-1.51, -9.03, 39.35], [0.45, -9.48, 38.63], [-0.23, -8.28, 36.91], [1.74, -8.73, 36.07], [-1.51, -9.03, 34.39], [0.46, -9.47, 33.55], [-0.23, -8.29, 31.87], [1.74, -8.74, 31.08], [1.06, -7.55, 29.37], [0.47, -9.47, 28.8], [1.05, -7.54, 39.35], [3.02, -7.99, 38.63], [2.34, -6.8, 36.91], [-0.83, -10.21, 36.07], [1.06, -7.54, 34.39], [3.03, -7.99, 33.55], [2.35, -6.8, 31.87], [-0.82, -10.22, 31.07], [-1.51, -9.03, 29.34], [3.02, -8.0, 28.8], [-0.14, -11.4, 39.35], [1.82, -11.85, 38.63], [1.14, -10.66, 36.91], [3.11, -11.1, 36.07], [-0.14, -11.4, 34.39], [1.83, -11.85, 33.55], [1.14, -10.66, 31.87], [3.11, -11.11, 31.08], [2.43, -9.92, 29.37], [1.84, -11.84, 28.8], [2.42, -9.92, 39.35], [4.39, -10.36, 38.63], [3.71, -9.17, 36.91], [0.54, -12.59, 36.07], [2.43, -9.92, 34.39], [4.4, -10.36, 33.55], [3.72, -9.17, 31.87], [0.55, -12.59, 31.07], [-0.14, -11.4, 29.34], [4.39, -10.37, 28.8], [1.23, -13.77, 39.35], [-3.66, -2.36, 38.63], [2.51, -13.03, 36.91], [-2.37, -1.61, 36.07], [1.23, -13.77, 34.39], [-3.65, -2.36, 33.55], [2.51, -13.03, 31.87], [-2.37, -1.62, 31.08], [3.8, -12.29, 29.37], [-3.64, -2.35, 28.8], [3.79, -12.29, 39.35], [-1.09, -0.87, 38.63], [5.08, -11.55, 36.91], [-4.94, -3.1, 36.07], [3.8, -12.29, 34.39], [-1.08, -0.87, 33.55], [5.09, -11.55, 31.87], [-4.93, -3.1, 31.07], [1.23, -13.77, 29.34], [-1.09, -0.88, 28.8], [-4.25, -4.28, 39.35], [-2.29, -4.73, 38.63], [-2.97, -3.54, 36.91], [-1.0, -3.99, 36.07], [-4.25, -4.28, 34.39], [-2.28, -4.73, 33.55], [-2.97, -3.54, 31.87], [-1.0, -3.99, 31.08], [-1.68, -2.8, 29.36], [-2.27, -4.73, 28.8], [-1.69, -2.8, 39.35], [0.28, -3.25, 38.63], [-0.4, -2.05, 36.91], [-3.57, -5.47, 36.07], [-1.68, -2.8, 34.39], [0.29, -3.25, 33.55], [-0.39, -2.06, 31.87], [-3.56, -5.47, 31.07], [-4.25, -4.28, 29.34], [0.28, -3.26, 28.8]], "relaxed_positions_A": [[1.58, -8.97, 6.73], [0.04, -9.86, 8.69], [3.36, -9.92, 8.58], [3.43, -7.9, 9.68], [1.7, -10.88, 9.83], [1.73, -8.88, 10.97], [5.1, -8.92, 10.92], [3.42, -9.89, 13.02], [0.0, -9.89, 13.02], [1.71, -10.88, 15.12], [3.42, -7.91, 15.12], [0.0, -11.86, 16.25], [1.71, -8.9, 16.25], [3.42, -9.89, 17.38], [0.0, -9.89, 17.38], [3.42, -7.91, 19.48], [1.71, -10.88, 19.48], [1.69, -8.91, 21.53], [0.03, -11.85, 21.58], [-0.01, -9.89, 22.78], [3.43, -9.88, 22.65], [3.38, -7.94, 23.72], [1.77, -10.84, 23.82], [1.8, -8.85, 25.77], [-0.13, -6.01, 6.73], [-1.67, -6.89, 8.69], [1.65, -6.96, 8.58], [1.72, -4.94, 9.68], [-0.01, -7.91, 9.83], [0.02, -5.92, 10.97], [3.39, -5.95, 10.92], [1.71, -6.92, 13.02], [-1.71, -6.92, 13.02], [0.0, -7.91, 15.12], [1.71, -4.94, 15.12], [-1.71, -8.9, 16.25], [0.0, -5.93, 16.25], [1.71, -6.92, 17.38], [-1.71, -6.92, 17.38], [1.71, -4.94, 19.48], [0.0, -7.91, 19.48], [-0.03, -5.95, 21.53], [-1.69, -8.88, 21.58], [-1.73, -6.93, 22.78], [1.72, -6.92, 22.65], [1.66, -4.97, 23.72], [0.05, -7.88, 23.81], [0.09, -5.87, 25.77], [-1.84, -3.04, 6.73], [-3.38, -3.93, 8.69], [-0.07, -3.99, 8.58], [0.01, -1.97, 9.68], [-1.73, -4.95, 9.83], [-1.69, -2.95, 10.97], [1.67, -2.98, 10.92], [0.0, -3.95, 13.02], [-3.42, -3.95, 13.02], [-1.71, -4.94, 15.12], [0.0, -1.98, 15.12], [-3.42, -5.93, 16.25], [-1.71, -2.97, 16.25], [0.0, -3.95, 17.38], [-3.42, -3.95, 17.38], [0.0, -1.98, 19.48], [-1.71, -4.94, 19.48], [-1.74, -2.98, 21.53], [-3.4, -5.92, 21.58], [-3.44, -3.96, 22.78], [0.0, -3.95, 22.65], [-0.05, -2.0, 23.73], [-1.66, -4.91, 23.82], [-1.62, -2.91, 25.78], [3.3, -11.94, 6.73], [1.75, -12.82, 8.69], [5.07, -12.89, 8.58], [5.14, -10.87, 9.68], [3.41, -13.85, 9.83], [3.45, -11.85, 10.97], [6.81, -11.88, 10.92], [5.14, -12.85, 13.02], [1.71, -12.85, 13.02], [3.42, -13.84, 15.12], [5.14, -10.88, 15.12], [1.71, -14.83, 16.25], [3.42, -11.86, 16.25], [5.14, -12.85, 17.38], [1.71, -12.85, 17.38], [5.14, -10.88, 19.48], [3.42, -13.84, 19.48], [3.4, -11.88, 21.53], [1.74, -14.81, 21.58], [1.7, -12.86, 22.78], [5.14, -12.85, 22.65], [5.09, -10.9, 23.73], [3.48, -13.81, 23.82], [3.53, -11.81, 25.78], [-2.88, -6.66, 39.39], [-0.91, -7.1, 38.68], [-1.6, -5.91, 36.96], [0.37, -6.36, 36.12], [-2.88, -6.66, 34.44], [-0.91, -7.1, 33.6], [-1.6, -5.92, 31.92], [0.38, -6.36, 31.11], [-0.31, -5.17, 29.41], [-0.9, -7.1, 28.77], [-0.32, -5.17, 39.39], [1.65, -5.62, 38.68], [0.97, -4.43, 36.96], [-2.2, -7.84, 36.12], [-0.31, -5.17, 34.44], [1.66, -5.62, 33.6], [0.98, -4.43, 31.92], [-2.19, -7.84, 31.1], [-2.88, -6.66, 29.38], [1.66, -5.62, 28.77], [-1.51, -9.03, 39.39], [0.46, -9.48, 38.68], [-0.23, -8.29, 36.96], [1.74, -8.73, 36.12], [-1.51, -9.03, 34.44], [0.46, -9.48, 33.6], [-0.23, -8.29, 31.92], [1.75, -8.73, 31.11], [1.06, -7.55, 29.4], [0.46, -9.47, 28.78], [1.05, -7.55, 39.39], [3.02, -7.99, 38.68], [2.34, -6.8, 36.96], [-0.83, -10.22, 36.12], [1.06, -7.54, 34.44], [3.03, -7.99, 33.6], [2.35, -6.8, 31.92], [-0.82, -10.22, 31.1], [-1.51, -9.03, 29.39], [3.03, -7.99, 28.78], [-0.14, -11.4, 39.39], [1.83, -11.85, 38.68], [1.14, -10.66, 36.96], [3.11, -11.11, 36.12], [-0.14, -11.4, 34.44], [1.83, -11.85, 33.6], [1.14, -10.66, 31.92], [3.12, -11.11, 31.11], [2.43, -9.92, 29.4], [1.83, -11.84, 28.77], [2.42, -9.92, 39.39], [4.39, -10.37, 38.68], [3.71, -9.18, 36.96], [0.54, -12.59, 36.12], [2.43, -9.92, 34.44], [4.4, -10.37, 33.6], [3.72, -9.18, 31.92], [0.55, -12.59, 31.1], [-0.14, -11.4, 29.38], [4.39, -10.37, 28.77], [1.23, -13.78, 39.39], [-3.65, -2.36, 38.68], [2.51, -13.03, 36.96], [-2.37, -1.62, 36.12], [1.23, -13.77, 34.44], [-3.65, -2.36, 33.6], [2.51, -13.04, 31.92], [-2.36, -1.62, 31.11], [3.8, -12.3, 29.41], [-3.64, -2.35, 28.77], [3.79, -12.29, 39.39], [-1.09, -0.88, 38.68], [5.08, -11.55, 36.96], [-4.94, -3.1, 36.12], [3.8, -12.29, 34.44], [-1.08, -0.88, 33.6], [5.09, -11.55, 31.92], [-4.93, -3.1, 31.1], [1.23, -13.77, 29.38], [-1.09, -0.88, 28.77], [-4.25, -4.28, 39.39], [-2.28, -4.73, 38.68], [-2.97, -3.54, 36.96], [-1.0, -3.99, 36.12], [-4.25, -4.28, 34.44], [-2.28, -4.73, 33.6], [-2.97, -3.54, 31.92], [-0.99, -3.99, 31.11], [-1.68, -2.8, 29.41], [-2.27, -4.73, 28.77], [-1.68, -2.8, 39.39], [0.28, -3.25, 38.68], [-0.4, -2.06, 36.96], [-3.57, -5.47, 36.12], [-1.68, -2.8, 34.44], [0.29, -3.25, 33.6], [-0.39, -2.06, 31.92], [-3.56, -5.47, 31.1], [-4.25, -4.28, 29.38], [0.29, -3.25, 28.77]], "largest_force_eV_per_A": 0.027}, "notes_on_the_results": {"warnings": ["Alone, the slab of RbErO₂ has states deep in its gap, as a face that isn't fully reconstructed does. Its bare levels, the dipole and the work may therefore be far from a real surface's, and so may the line-up where the crystals hardly bond."]}, "run_times": ["structure search with the learned potential PET-MAD and D3 (196 atoms): 289 s on 16 vCPUs (AMD EPYC).", "r²SCAN+rVV10 potentials and edges of a bulk crystal in our DFT code (4 atoms): 5 s on 16 vCPUs (AMD EPYC).", "HSE06 band edges of a bulk crystal in our DFT code (4 atoms): 30 s on 16 vCPUs (Intel Xeon).", "r²SCAN+rVV10 relaxation of a slab in our DFT code, 3 runs (96 to 196 atoms): 82 to 1,957 s each on 16 vCPUs (AMD EPYC, Intel Xeon).", "r²SCAN+rVV10 single point of a slab in our DFT code, 3 runs (96 to 196 atoms): 29 to 1,776 s each on 16 vCPUs (AMD EPYC, Intel Xeon)."]}